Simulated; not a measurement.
{"series": "Single impacts of Xe on bare Pt(111), at 45° from the normal, aimed at point 3 of an evenly scattered sequence", "what_changes": "the impact's energy", "about": "These values are gathered from the members' own records, and the series may have further members that aren't given here. A pair of members is compared in the methods that have both. The methods disagree on it if two put it in opposite orders, each by more than any stated margin, and it's otherwise too close to tell if one is within that margin. Signs are counted likewise. A percentage is null where the mean size is within the margin. Agreement between methods doesn't show that they're right.", "quantities": [{"quantity": "the share of its energy that the projectile takes away, in %", "methods_and_checks": ["Each value is from one trajectory of a neutral atom into a slab at rest, by Born–Oppenheimer dynamics in VASP in the functional that is named. In r²SCAN this method passed our check against measured scattering and trapping of noble gases on Pt and W, which doesn't test damage or sputtering. The periodic cells are small, which can change what leaves and the damage. Such cells were tested against much larger ones with Ar, on a learned potential. Where either cell lost an atom off its top, both lost as many in about 70%. The counts of broken bonds differed by 28% of their mean. Bonds are judged by distance."], "members": [{"member": "4 eV", "note": "In r²SCAN: The Xe is reflected, and keeps 2.49 eV (62.2% of its energy). Nothing else leaves within 461 fs. No bond is left broken or new.", "r²SCAN": 62.2}, {"member": "6.8 eV", "note": "In r²SCAN: The Xe is reflected, and keeps 3.87 eV (56.9% of its energy). Nothing else leaves within 393 fs. No bond is left broken or new.", "r²SCAN": 56.9}, {"member": "14.3 eV", "note": "In r²SCAN: The Xe is reflected, and keeps 7.26 eV (50.7% of its energy). Nothing else leaves within 339 fs. No bond is left broken or new.", "r²SCAN": 50.7}]}, {"quantity": "the projectile's greatest depth beneath the host's highest atom, in Å", "methods_and_checks": ["Each value is from one trajectory of a neutral atom into a slab at rest, by Born–Oppenheimer dynamics in VASP in the functional that is named. In r²SCAN this method passed our check against measured scattering and trapping of noble gases on Pt and W, which doesn't test damage or sputtering."], "members": [{"member": "4 eV", "r²SCAN": -1.97}, {"member": "6.8 eV", "r²SCAN": -1.79}, {"member": "14.3 eV", "r²SCAN": -1.55}]}, {"quantity": "the greatest kinetic energy of any of the slab's atoms, in eV", "methods_and_checks": ["Each value is from one trajectory of a neutral atom into a slab at rest, by Born–Oppenheimer dynamics in VASP in the functional that is named. In r²SCAN this method passed our check against measured scattering and trapping of noble gases on Pt and W, which doesn't test damage or sputtering."], "members": [{"member": "4 eV", "r²SCAN": 0.34}, {"member": "6.8 eV", "r²SCAN": 1.18}, {"member": "14.3 eV", "r²SCAN": 4.06}]}, {"quantity": "the potential energy at the step with the greatest force on the projectile, in eV", "methods_and_checks": ["Single points in VASP on structures from one r²SCAN trajectory for each member, counted from the slab at rest and the projectile far away. All the methods share those structures, and what an impact leaves is partly chance, so their agreement doesn't make a jump between members a trend. No such energy has been checked against a measurement."], "members": [{"member": "4 eV", "r²SCAN": 1.58, "r²SCAN+rVV10": 1.25, "PBEsol": 1.06, "RPBE": 2.38}, {"member": "6.8 eV", "r²SCAN": 2.86, "r²SCAN+rVV10": 2.52, "PBEsol": 2.23, "RPBE": 3.74}, {"member": "14.3 eV", "r²SCAN": 6.1, "r²SCAN+rVV10": 5.75, "PBEsol": 5.33, "RPBE": 7.11}], "agreement": {"margin": 0.2, "all methods": {"on_each_member's_sign": {"agree": 3, "disagree": 0}, "on_each_pair's_order": {"agree": 3, "disagree": 0}}, "r²SCAN+rVV10 against r²SCAN": {"on_each_member's_sign": {"agree": 3, "disagree": 0}, "on_each_pair's_order": {"agree": 3, "disagree": 0}, "mean_difference": -0.34, "mean_absolute_difference_as_percent_of_the_mean_size": 9.7, "mean_absolute_difference_in_changes_between_members_as_percent_of_their_mean_size": 0.4}, "PBEsol against r²SCAN": {"on_each_member's_sign": {"agree": 3, "disagree": 0}, "on_each_pair's_order": {"agree": 3, "disagree": 0}, "mean_difference": -0.64, "mean_absolute_difference_as_percent_of_the_mean_size": 18.2, "mean_absolute_difference_in_changes_between_members_as_percent_of_their_mean_size": 5.5}, "RPBE against r²SCAN": {"on_each_member's_sign": {"agree": 3, "disagree": 0}, "on_each_pair's_order": {"agree": 3, "disagree": 0}, "mean_difference": 0.897, "mean_absolute_difference_as_percent_of_the_mean_size": 25.5, "mean_absolute_difference_in_changes_between_members_as_percent_of_their_mean_size": 4.6}}}]}